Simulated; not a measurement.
{"reaction": "Ni(CH2CHCH2)Cp + Al(C2H5)3 → Ni(C2H5)Cp + Al(CH2CHCH2)(C2H5)2", "what": "Exchange of ligands in the gas: CH2CHCH2 on Ni changes places with C2H5 on the Al of Al(C2H5)3.", "abbreviations": {"Cp": "cyclopentadienyl, C5H5", "CH2CHCH2": "allyl"}, "about": "One reaction of two uncharged molecules in the gas. The first is a precursor for atomic layer or chemical vapour deposition, a fragment of one or the product of its earlier exchanges, and the other a co-reactant, etchant, by-product or radical that it may meet. Such reactions run where doses overlap, and are only analogues of those on a surface. The reaction was listed by rule, so the same pair may react faster in another way, and its molecules may never have been made. Each is taken as a monomer, though some, such as BH3 and many of Al's, dimerise. Formulas show which atoms are joined, and no multiple bonds.", "method": {"program": "PySCF 2.15.1, in Gaussian basis sets with density fitting. Elements beyond Kr have scalar-relativistic core potentials, and lighter ones no relativity.", "search": "The learned potential OrbMol-v2 searched each molecule's shapes, conformers and spins. It sought the path from random guesses with the bonds half made, and by drawing the free molecules together, and followed each saddle down on both sides. Isomers of one complex are taken to interconvert freely.", "structures": "The lowest few forms of each molecule and the lowest path's saddles were relaxed in ωB97X-D3(BJ), in def2-TZVP with def2-SVP on C and H. So were that path's intermediates, and the reactants' complex and the deepest one where the potential binds them by over 34 kJ/mol, in one whole spin. That functional also gave the harmonic vibrations (by finite differences), the dipoles, the Mayer bond orders and the Hirshfeld charges, whose free atoms are spherical, spin-restricted Hartree–Fock ones.", "energies": "Single points on those structures in def2-TZVPD, with no counterpoise correction. ωB97M-V is the main method, and each molecule has the spin that is lowest in it. Open shells are unrestricted, and so is a singlet saddle, pair's complex or molecule with a partly filled d shell, where ωB97X-D3(BJ) finds that lower. Those states were tested for stability only in that functional, from which the others start. The d⁰ molecules of Cr, Ru and Os were tested too, unless a doubt says otherwise, but are taken as open shells only where all four functionals prefer that by 8 kJ/mol or more, since exact exchange favours it. Other singlet molecules are restricted and untested. r²SCAN has no exact exchange, and usually puts barriers too low. Spin–orbit coupling is left out, but for the levels of free O, OH and halogen atoms, which are from separate first-order PBE0 runs in our DFT code.", "CCSD(T)": "On restricted Hartree–Fock orbitals with a frozen core, in def2-TZVPP, plus MP2's change on going to def2-QZVPP. It isn't extrapolated to a complete basis. Transition metals' outer s and p shells, and the d shells of Ga to Br and In to I, are correlated in these valence bases with no counterpoise correction, which overbinds their saddles and complexes (by up to 26 kJ/mol, or 39%, in a few tests in MP2).", "thermal_terms": "Ideal gases at 1 bar, of rigid rotors with unscaled harmonic vibrations, each in one conformer. The entropy of modes under about 100 cm⁻¹ is damped by Grimme's formula. All the methods share these terms.", "rates": "Transition-state theory from the free reactants over each saddle, with Eckart's tunnelling. That is in series with their meeting, as hard spheres 5 Å across, and with the products' parting, by detailed balance with such a meeting (or for a single product, with its falling apart at kT/h). They're forward rates, in the limit of high pressure, with any complex in a steady state. An error of 10 kJ/mol changes one eightfold at 300 °C. The shared entropies' error can be tenfold too, and isn't in the spread."}, "known_errors": ["Against measurements on small molecules, ωB97M-V missed three of our five marks. Its reaction enthalpies are off by 7 kJ/mol on average (8%) in 27 cases with no transition metal, which passed, and by 20 (24%) in 14 with one, which missed. Its 16 rates of abstraction are off threefold on average, which passed. Its 12 other rates are off twentyfold, and their changes between like cases by 106%, which missed. The worst are its only two of transition metals: Ti(NMe2)4 with NH3 is ten million times too slow, for no known reason, and Fe(CO)4 with H2, which changes spin, 20,000 times too fast. Its 20 activation energies are off by 7 kJ/mol (42%), which missed. In that order CCSD(T), which lacks that Ti case, is off by 6%, 16%, elevenfold, eightfold and 21%. Four more cases have no calculated rate. Nearly all the rates are of silanes and germanes, and none is of Mo, W, Ru, Rh or Ir, nor of an exchange between centres, a silylation, an addition to an oxo or a transfer of O.", "In 47 random cases with a rate, most of them small, a separate search from other random starts gave one over ten times higher in 1 (2%), by 300,000 times, and over ten times lower in 2.", "DFT refines only the potential's lowest saddle for a stage, unless that fails. "], "molecules": {"Ni(CH2CHCH2)Cp": {"spin": "singlet", "reacting_bonds": ["Ni–C 1.94 Å, order 0.55; summed over that group's 3 donor atoms, 1.96"], "charges_e": ["Ni +0.10"], "dipole_D": 0.98, "symmetry_number": 1}, "Al(C2H5)3": {"spin": "singlet", "reacting_bonds": ["Al–C 1.96 Å, order 1.03"], "charges_e": ["Al +0.57"], "dipole_D": 0.0, "symmetry_number": 3}, "Ni(C2H5)Cp": {"spin": "singlet", "other_spins_over_it_kJ_mol": {"triplet": {"ωB97M-V": 7.3, "PW6B95-D3(BJ)": 7.5, "PBE0-D3(BJ)": 1.4, "r²SCAN-D4": 31.5}}, "reacting_bonds": ["Ni–C 1.87 Å, order 0.89"], "charges_e": ["Ni +0.09"], "dipole_D": 1.87, "symmetry_number": 1}, "Al(CH2CHCH2)(C2H5)2": {"spin": "singlet", "reacting_bonds": ["Al–C 2.00 Å, order 0.89; summed over that group's 3 donor atoms, 1.52"], "charges_e": ["Al +0.48"], "dipole_D": 0.6, "symmetry_number": 1}}, "reaction_enthalpy_at_298_K_kJ_mol": {"ωB97M-V": 80.2, "PW6B95-D3(BJ)": 76.6, "PBE0-D3(BJ)": 81.9, "r²SCAN-D4": 90.2, "CCSD(T)": 93.6, "range": "17.0 kJ/mol, 20% of their mean size", "signs": "agree"}, "of_which_zero_point_kJ_mol": -1.2, "reaction_entropy_at_298_K_J_mol_K": -0.1, "ωB97M-V_reaction_free_energy_at_1_bar_kJ_mol": {"100 °C": 79.7, "200 °C": 78.9, "300 °C": 77.9, "400 °C": 76.9}, "paths": [{"whole_spin": "singlet", "tries": 296, "path": "The lowest that one search found. A lower one may exist.", "another_search": "Those tries were in two searches, of which the other gave a path that DFT didn't confirm whole.", "stages": [{"saddle_between": "the reactants' complex and an intermediate with both the old and the new bonds, by descents in DFT", "imaginary_mode_cm-1": "140i", "enthalpy_over_the_free_reactants_at_298_K_kJ_mol": {"ωB97M-V": 28.3, "PW6B95-D3(BJ)": 17.5, "PBE0-D3(BJ)": 20.8, "r²SCAN-D4": 35.7, "range": "18.2 kJ/mol, 71% of their mean size", "signs": "agree"}, "of_which_zero_point_kJ_mol": 2.9, "entropy_at_298_K_J_mol_K": -199.8, "parting": ["Ni–C 2.05 Å, order 0.43; summed over that group's 3 donor atoms, 1.53", "Al–C 2.02 Å, order 0.82"], "forming": ["Ni–C 2.57 Å, order 0.22", "Al–C 2.33 Å, order 0.40"], "other_bonds_between_the_two": ["Ni–Al 2.59 Å, order 0.20"], "charge_on_the_first_reactants_atoms_e": 0.21, "spin_on_them": 0.06, "structure_Å": "Ni 0.00 0.00 0.00; C -2.01 -0.37 -0.39; H -2.74 -0.85 0.28; H -2.26 -0.56 -1.44; C -1.77 1.03 -0.03; H -1.76 1.77 -0.83; C -1.37 1.40 1.23; H -1.47 0.73 2.08; H -1.09 2.44 1.43; C 0.88 0.73 -2.00; H 0.28 1.08 -2.84; C 1.42 1.51 -0.97; H 1.31 2.59 -0.86; C 2.08 0.64 -0.03; H 2.61 0.96 0.86; C 1.99 -0.68 -0.54; H 2.40 -1.58 -0.07; C 1.19 -0.64 -1.71; H 0.91 -1.50 -2.32; Al -1.11 -2.24 0.68; C -2.74 -2.93 1.56; H -3.47 -3.23 0.78; H -2.46 -3.88 2.05; C -3.43 -2.02 2.59; H -4.34 -2.46 3.02; H -3.73 -1.05 2.16; H -2.76 -1.79 3.44; C 0.12 -1.48 2.10; H -0.57 -1.26 2.93; H 0.77 -0.60 2.05; C 0.97 -2.71 2.45; H 1.70 -2.94 1.65; H 1.54 -2.58 3.39; H 0.36 -3.62 2.58; C -0.41 -3.50 -0.67; H 0.66 -3.35 -0.89; H -0.47 -4.50 -0.20; C -1.23 -3.52 -1.97; H -0.90 -4.31 -2.68; H -2.30 -3.70 -1.77; H -1.17 -2.56 -2.51"}, {"saddle_between": "an intermediate with both the old and the new bonds and the products' complex, by descents in DFT", "imaginary_mode_cm-1": "127i", "enthalpy_over_the_free_reactants_at_298_K_kJ_mol": {"ωB97M-V": 74.3, "PW6B95-D3(BJ)": 67.2, "PBE0-D3(BJ)": 73.8, "r²SCAN-D4": 88.7, "range": "21.5 kJ/mol, 28% of their mean size", "signs": "agree"}, "of_which_zero_point_kJ_mol": 1.6, "entropy_at_298_K_J_mol_K": -196.5, "parting": ["Ni–C 2.90 Å, order 0.10", "Al–C 2.51 Å, order 0.24"], "forming": ["Ni–C 1.92 Å, order 0.81", "Al–C 2.01 Å, order 0.87; summed over that group's 3 donor atoms, 1.07"], "other_bonds_between_the_two": ["Ni–Al 2.70 Å, order 0.19", "Ni–C 2.19 Å, order 0.29", "Ni–H 1.78 Å, order 0.20"], "charge_on_the_first_reactants_atoms_e": -0.03, "spin_on_them": 0.01, "structure_Å": "Ni 0.00 0.00 0.00; C 0.85 -2.42 1.34; H 1.83 -2.01 1.62; H 0.07 -1.89 1.90; C 0.80 -3.89 1.63; H 1.75 -4.44 1.54; C -0.31 -4.60 1.88; H -1.29 -4.12 1.96; H -0.27 -5.69 2.03; C -1.21 1.81 0.61; H -0.81 2.76 0.96; C -1.44 0.64 1.44; H -1.30 0.60 2.52; C -1.99 -0.38 0.63; H -2.30 -1.37 0.96; C -1.94 0.08 -0.72; H -2.27 -0.47 -1.59; C -1.52 1.47 -0.71; H -1.41 2.11 -1.58; Al 0.59 -2.55 -0.65; C 2.15 -3.49 -1.45; H 1.97 -4.56 -1.23; H 2.11 -3.43 -2.55; C 3.55 -3.11 -0.96; H 3.81 -2.07 -1.24; H 3.62 -3.16 0.15; H 4.34 -3.75 -1.36; C -1.12 -3.08 -1.47; H -1.97 -2.89 -0.79; H -1.30 -2.44 -2.36; C -1.12 -4.56 -1.90; H -0.31 -4.77 -2.62; H -2.06 -4.86 -2.38; H -0.96 -5.22 -1.04; C 1.31 -0.26 -1.38; H 1.04 0.44 -2.18; H 1.77 -1.13 -1.86; C 2.15 0.34 -0.27; H 2.52 1.35 -0.46; H 1.56 0.45 0.72; H 2.97 -0.32 0.04"}], "lowest_complexes_found": [{"what": "the reactants' complex", "enthalpy_over_the_free_reactants_at_298_K_kJ_mol": {"ωB97M-V": -39.3, "PW6B95-D3(BJ)": -46.6, "PBE0-D3(BJ)": -33.6, "r²SCAN-D4": -33.4, "range": "13.2 kJ/mol, 35% of their mean size", "signs": "agree"}, "entropy_at_298_K_J_mol_K": -202.9, "parting": ["Ni–C 1.96 Å, order 0.58; summed over that group's 3 donor atoms, 2.04", "Al–C 1.98 Å, order 1.03"], "forming": ["Ni–C 3.64 Å, order 0.00", "Al–C 3.39 Å, order 0.00"], "other_bonds_between_the_two": ["C–Al 2.82 Å, order 0.12"], "charge_on_the_first_reactants_atoms_e": 0.21}, {"what": "an intermediate with both the old and the new bonds", "enthalpy_over_the_free_reactants_at_298_K_kJ_mol": {"ωB97M-V": -15.8, "PW6B95-D3(BJ)": -18.3, "PBE0-D3(BJ)": -15.3, "r²SCAN-D4": -18.3, "range": "3.0 kJ/mol, 18% of their mean size", "signs": "agree"}, "entropy_at_298_K_J_mol_K": -211.8, "parting": ["Ni–C 2.04 Å, order 0.65; summed over that group's 3 donor atoms, 1.15", "Al–C 2.33 Å, order 0.27"], "forming": ["Ni–C 1.99 Å, order 0.77", "Al–C 2.01 Å, order 0.86; summed over that group's 3 donor atoms, 0.94"], "other_bonds_between_the_two": ["Ni–Al 2.75 Å, order 0.16"], "charge_on_the_first_reactants_atoms_e": 0.07}]}], "rates": {"caution": "Some of these results are doubtful; see the notes after them.", "°C": [100, 200, 300, 400], "log10_rate_constant_cm3_per_molecule_and_s": {"ωB97M-V": [-27.1, -24.7, -23.1, -22.0], "PW6B95-D3(BJ)": [-26.1, -23.9, -22.5, -21.4], "PBE0-D3(BJ)": [-27.0, -24.7, -23.1, -21.9], "r²SCAN-D4": [-29.1, -26.3, -24.4, -23.1], "range": [3.0, 2.4, 1.9, 1.7]}, "ωB97M-V_log10_chance_per_collision": [-17.5, -15.2, -13.6, -12.5], "ωB97M-V_limited_at_300_°C_by": "a saddle", "ωB97M-V_tunnelling_factor_at_the_highest_saddle": [1.0, 1.0, 1.0, 1.0], "notes_on_the_results": {"caution": ["The other search's path has no rate, and may lie lower, so the real rate may be far higher than the one given."]}}, "doubts": ["Some of these results are doubtful; see the notes after them."], "notes_on_the_results": {"doubts": ["CCSD(T) is unsure for Ni(CH2CHCH2)Cp, whose T1 diagnostic is 0.048.", "CCSD(T) is unsure for Ni(C2H5)Cp, whose T1 diagnostic is 0.047.", "The singlet saddle mixes spins (⟨S²⟩ is 0.77 in ωB97M-V, for 0), so one determinant describes it poorly, and nothing was projected out.", "The singlet saddle mixes spins (⟨S²⟩ is 0.27 in ωB97M-V, for 0), so one determinant describes it poorly, and nothing was projected out.", "The other search's path has no rate, and may lie lower, so the real rate may be far higher than the one given."]}, "run_times": ["search over shapes, conformers and spins, with the learned potential OrbMol-v2, 4 runs (18 to 23 atoms): 91 to 191 s each on 4 vCPUs (AMD EPYC, Intel Xeon).", "ωB97X-D3(BJ) relaxations and vibrations, and single points in four functionals, in PySCF, 4 runs (18 to 23 atoms): 856 to 1,673 s each on 8 vCPUs (AMD EPYC, Intel Xeon).", "search for a reaction's path, with the learned potential OrbMol-v2, 2 runs (41 atoms): 5,513 to 5,638 s each on 16 vCPUs (AMD EPYC).", "ωB97X-D3(BJ) saddle search and vibrations, and single points in four functionals, in PySCF, 4 runs (41 atoms): 34,137 to 42,021 s each on 16 vCPUs (AMD EPYC, Intel Xeon).", "ωB97X-D3(BJ) relaxation of a complex, its vibrations, and single points in four functionals, in PySCF, 4 runs (41 atoms): 10,794 to 20,218 s each on 16 vCPUs (AMD EPYC).", "CCSD(T) in a triple-zeta basis, and MP2 in that and a quadruple-zeta one, in PySCF, 4 runs (18 to 23 atoms): 1,993 to 6,329 s each on 32 vCPUs (AMD EPYC, Intel Xeon)."]}